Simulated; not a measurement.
{"property": "local vibrational modes of a defect", "host": "wurtzite GaN", "formula": "GaN", "defect": "Na on a site of Ga", "symbol": "Na_Ga", "charge": "-2", "space_group_of_the_host": "P6_3mc", "series": ["Local modes of an atom on a site of Ga in wurtzite GaN", "Local modes of Na_Ga in wurtzite GaN, by charge", "Local modes of Na_Ga(-2) across hosts"], "method": "Every value is calculated by DFT, and not measured, in the plane-wave PAW program VASP 6.6.1, and is in the meta-GGA r²SCAN unless it's under another method's name. The cell has 72 sites, on the lattice of r²SCAN in our DFT code, with one mean-value k-point, a cutoff of 500 eV and the PAW files Ga_d_GW, N_GW_new and Na_pv. Its charge has a uniform background, and its forces no correction for that. Each run began with a rough one in PBEsol, from neutral atoms, whose mismatch in charge can set off a BRMIX warning there. The form and spin that it starts from were the lowest at this charge in HSE06, in a search of many sites, shapes and spins in our DFT code, in which this charge is stable for some Fermi levels. That leaves out states whose carrier spreads into the host's bands. Such a search misses a lower form in about 4% of cases. r²SCAN relaxed that start, and moved the light atom (Na#1) by ±0.02 Å along three axes. The other force constants began as the perfect supercell's in r²SCAN, with guessed springs for new bonds. Those that a local mode needs were then calculated, by further moves along it, until at least 95% of it lay along calculated moves. That analysis is by our own code. To compare methods, the screened hybrid HSE06 and the GGAs PBEsol and RPBE were each set to relax the defect in that cell, and to move it there along the highest of those modes, up to three (only the highest of a degenerate set), allowing for a small change in their shape. All keep that one lattice. Each method's own would change its values. There is no dispersion term, spin–orbit coupling, temperature or zero-point expansion of the lattice.", "lab_check": "For modes of heavier atoms, r²SCAN passed a check against 45 measured lines in semiconductors, with none in an oxide. It found no mode for one. Its harmonic values of the rest were 2.0% off on average and 9% at worst, and its changes between defects in one host were 8% off, with the right sign in 269 of the 270 that were over 3%. HSE06 was about 2% off, and PBEsol and RPBE 3 to 4% too low. Over both H and heavier atoms, 45 isotope shifts were 4.6% off. Most of the measured lines were read in abstracts, reviews and tables, and no mode in a gap of the host's bands was among them.", "known_error": "In 95 defects in oxides, nitrides and other crystals with wide gaps, a cell of about twice this size changed local modes by 0.5% on average and 2.6% at most, but for one that relaxed otherwise. A 2×2×2 k-mesh changed those of about 120 defects by 0.2% on average and 3% at most. Harder PAW files at 950 eV changed 115 defects' modes by 0.5% on average and 7% at most. Moving every atom changed three defects' by at most 0.2%. A mode near a band's edge can count as local in one cell and not in another, and one can be missed if it's weakly localised, above all in a gap, or if it lies mostly on a displaced neighbour. Under 1,000 cm⁻¹ HSE06's values, which come from its forces, are now and then rough. ", "definitions": "A local mode here lies outside the perfect crystal's phonon bands (over 1% above their top, or in a gap and 2.5% clear of them), and has at least 30% of its kinetic energy on the light atoms and their neighbours. The defect's other atoms may have modes of their own, which are given apart, and only where they were calculated and lie over 2% above the bands. The point group is that of the atoms within about 3 Å of the defect, to 0.05 Å. Modes that it makes degenerate are given as one, at their mean, since the cell's shape and its k-points can split them, and can lower the point group too. Wavenumbers are harmonic unless they're called anharmonic, and are for each element's commonest isotope. Whether a mode shows in infrared absorption or Raman scattering isn't calculated. A light atom's force constants and own wavenumbers are with every other atom held, along its three principal axes, and aren't lines of a spectrum. Its quartiles are those of the wavenumbers among which its kinetic energy along that axis is shared once all atoms move. Inside the host's bands these are rough, since they rest mostly on the perfect crystal's force constants, and are no sharp lines. A small v is a vacancy.", "structure_in_r²SCAN": {"shape": "One Na lies on a 4-fold site of Ga, with 4 N at 2.19 to 2.20 Å.", "point_group": "C3v", "atoms_Å": {"Na#1": "0.000 0.000 0.000", "N#2": "-1.808 -1.018 -0.683", "N#3": "1.803 -1.032 -0.683", "N#4": "-0.004 2.079 -0.678", "N#5": "-0.005 0.009 2.203"}, "largest_force_left_eV/Å": 0.003}, "electrons_in_r²SCAN": {"net_spin_μB": 0, "least_gap_within_one_spin_at_the_k_point_eV": 3.16, "energies_of_other_net_spins_above_it_unrelaxed_eV": {"2 μB": 3.22}}, "top_of_the_host's_phonon_bands_in_r²SCAN": "742 cm⁻¹, from the force constants of a perfect cell of 156 sites. Those lack the long-range field of the longest longitudinal optical waves, which may lie higher, or in a gap. Without that field a gap among the optical bands can also close, and a mode in it then isn't listed.", "local_modes": [{"r²SCAN_wavenumber_cm⁻¹": 784, "degeneracy": 2, "split_in_this_cell_into_cm⁻¹": [785, 783], "lies": "6% above the host's phonon bands, but so near them that the longest longitudinal optical waves, which the cell lacks, may reach it", "motion": "It's mostly a motion of other atoms, with under a tenth of its kinetic energy on Na#1.", "shares_of_its_kinetic_energy": {"N#2": 0.27, "N#4": 0.26, "N#3": 0.21, "N#5": 0.04}, "by_method_cm⁻¹": {"r²SCAN": 785, "HSE06": 788, "PBEsol": 762, "RPBE": 769}, "methods'_range_as_%_of_their_mean": 3.4}, {"r²SCAN_wavenumber_cm⁻¹": 771, "degeneracy": 1, "lies": "4% above the host's phonon bands, but so near them that the longest longitudinal optical waves, which the cell lacks, may reach it", "motion": "It's mostly a motion of other atoms, with under a tenth of its kinetic energy on Na#1.", "shares_of_its_kinetic_energy": {"N#2": 0.31, "N#4": 0.23, "N#3": 0.22}, "moves_for_a_longest_of_1": {"N#2": "-0.28 -0.28 0.92", "N#3": "0.26 -0.19 0.78", "N#4": "-0.02 0.33 0.80", "N#5": "-0.09 -0.10 -0.04"}, "by_method_cm⁻¹": {"r²SCAN": 771, "HSE06": 774, "PBEsol": 749, "RPBE": 755}, "methods'_range_as_%_of_their_mean": 3.3}, {"r²SCAN_wavenumber_cm⁻¹": 766, "degeneracy": 2, "split_in_this_cell_into_cm⁻¹": [767, 765], "lies": "3% above the host's phonon bands, but so near them that the longest longitudinal optical waves, which the cell lacks, may reach it", "motion": "It's mostly a motion of other atoms, with under a tenth of its kinetic energy on Na#1.", "shares_of_its_kinetic_energy": {"N#5": 0.35, "N#4": 0.14, "N#3": 0.13, "N#2": 0.12}, "by_method_cm⁻¹": {"r²SCAN": 767, "HSE06": 770, "PBEsol": 745, "RPBE": 751}, "methods'_range_as_%_of_their_mean": 3.4}, {"r²SCAN_wavenumber_cm⁻¹": 750, "degeneracy": "unclear, as this calculation mixes a degenerate pair with a single mode beside it", "split_in_this_cell_into_cm⁻¹": [754, 746], "lies": "1% above the host's phonon bands, but so near them that the longest longitudinal optical waves, which the cell lacks, may reach it", "motion": "It's mostly a motion of other atoms, with under a tenth of its kinetic energy on Na#1.", "shares_of_its_kinetic_energy": {"N#4": 0.2, "N#5": 0.2, "N#3": 0.2, "N#2": 0.14}}, {"r²SCAN_wavenumber_cm⁻¹": 508, "degeneracy": 2, "split_in_this_cell_into_cm⁻¹": [509, 507], "lies": "in the gap between the host's phonon bands, from 342 to 538 cm⁻¹", "shares_of_its_kinetic_energy": {"N#2": 0.23, "N#4": 0.22, "Na#1": 0.2, "N#3": 0.2}}, {"r²SCAN_wavenumber_cm⁻¹": 498, "degeneracy": 1, "lies": "in the gap between the host's phonon bands, from 342 to 538 cm⁻¹", "motion": "It's mostly a motion of other atoms, with under a tenth of its kinetic energy on Na#1.", "shares_of_its_kinetic_energy": {"N#3": 0.26, "N#4": 0.22, "N#2": 0.21, "N#5": 0.06}, "moves_for_a_longest_of_1": {"Na#1": "-0.03 0.02 0.19", "N#2": "-0.73 -0.42 -0.33", "N#3": "0.81 -0.47 -0.36", "N#4": "-0.01 0.85 -0.33", "N#5": "0.00 0.00 0.46"}, "changes_of_bonds_with_those_moves": {"Na#1–N#2": 0.95, "Na#1–N#3": 1.09, "Na#1–N#4": 0.96, "Na#1–N#5": 0.28}}, {"r²SCAN_wavenumber_cm⁻¹": 496, "degeneracy": 1, "lies": "in the gap between the host's phonon bands, from 342 to 538 cm⁻¹", "motion": "It mainly stretches N#5–Na#1.", "shares_of_its_kinetic_energy": {"N#5": 0.6, "Na#1": 0.15}, "moves_for_a_longest_of_1": {"Na#1": "0.01 0.00 -0.39", "N#2": "0.11 0.06 0.08", "N#3": "-0.13 0.07 0.09", "N#4": "0.00 -0.15 0.09", "N#5": "0.00 0.00 1.00"}, "changes_of_bonds_with_those_moves": {"Na#1–N#2": -0.26, "Na#1–N#3": -0.29, "Na#1–N#4": -0.3, "Na#1–N#5": 1.39}, "isotopes_in_r²SCAN": [{"change": "¹⁵N in place of ¹⁴N at N#5", "wavenumber_cm⁻¹": 485, "shift_cm⁻¹": -11.1}]}], "light_atoms_in_r²SCAN": [{"atom": "Na#1", "neighbours_Å": {"N#2": 2.185, "N#3": 2.187, "N#4": 2.187, "N#5": 2.203}, "principal_axes": [{"axis": "-0.99 0.11 0.00", "force_constant_eV/Å²": 9.22, "own_wavenumber_cm⁻¹": 330, "quartiles_cm⁻¹": [200, 300, 340]}, {"axis": "0.11 0.99 0.03", "force_constant_eV/Å²": 9.05, "own_wavenumber_cm⁻¹": 327, "quartiles_cm⁻¹": [210, 300, 340]}, {"axis": "0.00 -0.02 1.00", "force_constant_eV/Å²": 8.07, "own_wavenumber_cm⁻¹": 309, "quartiles_cm⁻¹": [170, 260, 340]}]}], "bonds_by_method_Å": {"mean from Na#1 to N#2, N#3, N#4 and N#5": {"r²SCAN": 2.19, "HSE06": 2.2, "PBEsol": 2.199, "RPBE": 2.182}}, "host_crystal": {"primitive_cell_Å": ["3.1839 0.0000 0.0000", "-1.5920 2.7574 0.0000", "0.0000 0.0000 5.1846"], "supercell_matrices": {"72 sites": [[-2, 1, 1], [2, -1, 1], [3, 3, 1]]}}, "run_times": ["r²SCAN relaxation, force constants and local modes, in VASP, in the small cell (72 atoms): 6,969 s on 16 vCPUs (AMD EPYC).", "HSE06 relaxation and displacements, in VASP, in the small cell (72 atoms): 3,575 s on 32 vCPUs (Intel Xeon).", "PBEsol relaxation and displacements, in VASP, in the small cell (72 atoms): 584 s on 16 vCPUs (AMD EPYC).", "RPBE relaxation and displacements, in VASP, in the small cell (72 atoms): 591 s on 16 vCPUs (AMD EPYC).", "r²SCAN single point at another spin, in VASP, in the small cell (72 atoms): 494 s on 16 vCPUs (AMD EPYC)."]}